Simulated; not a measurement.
{"title": "Ordered monolayers of R–C≡CH (R = phenyl) on bare W(110)", "method": "Plane-wave PAW DFT in VASP 6.6.1, at 0 K with no vibrations. rev-vdW-DF2 relaxed the structures, and r²SCAN+rVV10, optB88-vdW and BEEF-vdW are single points on those. The three vdW-DFs use VASP's recommended PAW datasets at 500 eV, and r²SCAN+rVV10 harder ones at 600 eV. The single points have real-space projectors, a dipole correction and on a metal a finer mesh of k-points than the relaxations. Smearing is Gaussian, of 0.15 eV on a metal and otherwise 0.03, and energies are extrapolated to none. At each density, rigid molecules with extended chains were packed from random starts, the learned potential PET-MAD-S with D3 relaxed and varied the best of those, and DFT relaxed the lowest few. The free molecule is the lowest of up to four conformers, with its chain extended. Further searches started with a ring lying flat on the face, and at each density also with an upright molecule beside it. That one had to stay bound to the face.", "known_errors": "This kind of calculation missed our marks against measured monolayers, each of which was compared at its measured density, or else at the one with the lowest energy per molecule. For 33 layers the change of work function was off by 0.5 to 0.6 eV (69 to 87%, by the functional), mostly too negative, which is about as poor as guessing one value. Only 8 of those were measured from a clean face, and there rev-vdW-DF2 was off by 0.4 eV (56%). The tilts of 22 were off by 23° (109%), mostly too large. The thicknesses of 13 were off by 18%, and the densities of 18 by 19%, both mostly too small. The energies are unchecked. A second, harder search of 55 random layers found a packing over 0.1 eV lower for 3 of them, by up to 0.3 eV (16%). It moved their changes of work function, which depend strongly on the packing, by about 0.14 eV (12%) on average, and by up to 1.6 eV. Finer k-points moved 16 layers' energies by at most 0.02 eV (0.3% on average). The layer is a perfect crystal with at most three molecules in its cell, on a flat face. So small a cell can space the heads unevenly, which overstates a layer's crowding. A real layer has disordered chains, domains and pinholes, and may rebuild the face, as thiolates do on Cu, Ag and Au by binding adatoms. The search started from the stated form of the head, with acidic protons free to move, so another form may be lower. No barrier to forming the layer, or to its falling apart, was calculated. The energies leave out the entropy that a gas loses on binding, and any solvent, so they don't by themselves say which density forms. ", "face": {"name": "bare W(110)", "made": "The slab was cut from the bulk crystal, with 4 atomic layers. The lowest 2 are held at the bulk's places. It keeps the lattice constants of r²SCAN+rVV10, and was relaxed again in each layer's own cell."}, "molecule": {"formula": "C₈H₆", "smiles": "C#Cc1ccccc1", "R": "phenyl"}, "equation": "R–C≡CH → RCC* + ½ H₂", "notation": "* marks what is on the face, and a negative energy is downhill from the clean face and the gas. A tilt is from the face's normal, and the thickness runs from the clean face's highest atom to each molecule's highest, both other than H, and is averaged over the cell's molecules. The change of work function is that of the vacuum level over the face, against that under the slab.", "layers": [{"molecules_per_nm²": 4.72, "area_per_molecule_Å²": 21.2, "molecules_in_the_cell": 2, "k_points": "5×9", "energy_of_the_equation_per_molecule_eV": {"rev-vdW-DF2": -3.96, "r²SCAN+rVV10": -4.3, "optB88-vdW": -3.88, "BEEF-vdW": -3.41}, "energy_per_area_in_rev-vdW-DF2_eV_per_nm²": -18.7, "change_of_work_function_eV": {"rev-vdW-DF2": -1.06, "r²SCAN+rVV10": -1.16, "optB88-vdW": -1.01, "BEEF-vdW": -0.97}, "work_function_of_the_clean_slab_eV": {"rev-vdW-DF2": 5.06, "r²SCAN+rVV10": 5.02, "optB88-vdW": 5.05, "BEEF-vdW": 5.05}, "tilt_of_each_tail_degrees": [10, 10], "thickness_Å": 5.9, "each_molecule's_bonds_to_the_face_Å": ["C–W 2.00, C–W 2.16, C–W 2.17, C–W 2.18, C–W 2.41, C–W 2.45", "C–W 2.00, C–W 2.16, C–W 2.17, C–W 2.18, C–W 2.41, C–W 2.45"], "packings_relaxed_with_the_potential": 75, "DFT's_other_packings_above_it_eV_per_molecule": [0.36]}, {"molecules_per_nm²": 4.04, "area_per_molecule_Å²": 24.7, "molecules_in_the_cell": 2, "k_points": "5×8", "energy_of_the_equation_per_molecule_eV": {"rev-vdW-DF2": -4.04, "r²SCAN+rVV10": -4.4, "optB88-vdW": -3.94, "BEEF-vdW": -3.53}, "energy_per_area_in_rev-vdW-DF2_eV_per_nm²": -16.3, "change_of_work_function_eV": {"rev-vdW-DF2": -1.05, "r²SCAN+rVV10": -1.16, "optB88-vdW": -1.0, "BEEF-vdW": -0.95}, "work_function_of_the_clean_slab_eV": {"rev-vdW-DF2": 5.07, "r²SCAN+rVV10": 5.02, "optB88-vdW": 5.07, "BEEF-vdW": 5.07}, "tilt_of_each_tail_degrees": [32, 9], "thickness_Å": 5.7, "each_molecule's_bonds_to_the_face_Å": ["C–W 2.01, C–W 2.17, C–W 2.18, C–W 2.20, C–W 2.35, C–W 2.36", "C–W 2.01, C–W 2.17, C–W 2.17, C–W 2.21, C–W 2.43, C–W 2.44"], "packings_relaxed_with_the_potential": 73, "DFT's_other_packings_above_it_eV_per_molecule": [0.11, 0.12]}, {"molecules_per_nm²": 3.54, "area_per_molecule_Å²": 28.3, "molecules_in_the_cell": 1, "k_points": "8×8", "energy_of_the_equation_per_molecule_eV": {"rev-vdW-DF2": -4.1, "r²SCAN+rVV10": -4.46, "optB88-vdW": -4.0, "BEEF-vdW": -3.6}, "energy_per_area_in_rev-vdW-DF2_eV_per_nm²": -14.5, "change_of_work_function_eV": {"rev-vdW-DF2": -0.97, "r²SCAN+rVV10": -1.07, "optB88-vdW": -0.93, "BEEF-vdW": -0.87}, "work_function_of_the_clean_slab_eV": {"rev-vdW-DF2": 5.06, "r²SCAN+rVV10": 5.01, "optB88-vdW": 5.05, "BEEF-vdW": 5.05}, "tilt_of_each_tail_degrees": [31], "thickness_Å": 5.3, "each_molecule's_bonds_to_the_face_Å": ["C–W 2.02, C–W 2.19, C–W 2.19, C–W 2.22, C–W 2.33, C–W 2.34"], "packings_relaxed_with_the_potential": 60, "DFT's_other_packings_above_it_eV_per_molecule": [0.0, 0.09]}], "between_the_densities": {"molecules_per_nm²_with_the_lowest_energy_per_molecule": {"rev-vdW-DF2": 3.54, "r²SCAN+rVV10": 3.54, "optB88-vdW": 3.54, "BEEF-vdW": 3.54}, "one_density_is_within_0.05_eV_of_the_lowest_in_every_method": true, "energy_of_each_added_molecule_eV": {"from 3.54 to 4.04 per nm²": {"rev-vdW-DF2": -3.6, "r²SCAN+rVV10": -3.9, "optB88-vdW": -3.5, "BEEF-vdW": -3.1}, "from 4.04 to 4.72 per nm²": {"rev-vdW-DF2": -3.5, "r²SCAN+rVV10": -3.7, "optB88-vdW": -3.5, "BEEF-vdW": -2.7}}, "note": "An added molecule's energy is a small difference between two layers, which magnifies their errors several times."}, "structure_of_one_layer": {"molecules_per_nm²": 4.72, "cell_Å": [[5.476, 7.744, 0.0], [-3.65, 2.581, 0.0], [0.0, 0.0, 36.0]], "atoms_Å": ["W 0.91 1.29 1.00 held", "W 1.83 2.58 3.24 held", "W -0.91 6.46 5.48", "W -0.02 7.75 7.80", "W 0.00 3.87 1.00 held", "W 0.91 5.16 3.24 held", "W 1.83 6.45 5.50", "W 2.74 7.74 7.68", "W 2.74 3.87 1.00 held", "W 3.65 5.16 3.24 held", "W 0.91 9.03 5.48", "W -3.65 2.58 7.68", "W 1.83 6.45 1.00 held", "W 2.74 7.74 3.24 held", "W -1.82 1.30 5.48", "W -0.93 2.60 7.80", "W 4.56 6.45 1.00 held", "W 0.00 0.00 3.24 held", "W -2.74 3.87 5.50", "W -1.82 5.16 7.68", "W -1.83 1.29 1.00 held", "W -0.91 2.58 3.24 held", "W -0.00 3.87 5.48", "W 0.92 5.16 7.68", "C 0.37 1.66 9.00", "C 1.51 0.90 9.39", "C 1.76 0.71 10.84", "C 0.71 0.31 11.68", "C 0.91 0.15 13.05", "C 2.16 0.40 13.60", "C 3.22 0.80 12.78", "C 3.02 0.95 11.41", "H -0.28 0.13 11.24", "H 0.07 -0.16 13.68", "H 2.32 0.28 14.68", "H 4.21 1.00 13.20", "H 3.85 1.27 10.77", "C 1.29 6.84 9.00", "C 2.39 6.02 9.39", "C 2.66 5.85 10.84", "C 2.85 4.58 11.41", "C 3.06 4.45 12.78", "C 3.09 5.58 13.60", "C 2.90 6.84 13.04", "C 2.68 6.98 11.67", "H 2.83 3.69 10.77", "H 3.21 3.45 13.20", "H 3.26 5.47 14.68", "H 2.91 7.74 13.67", "H 2.51 7.97 11.24"]}, "run_times": ["rev-vdW-DF2 relaxation of a molecule in VASP, with the learned potential PET-MAD-S choosing the steps (14 atoms): 182 s on 32 vCPUs (AMD EPYC).", "single points of a molecule in VASP, in rev-vdW-DF2, optB88-vdW, BEEF-vdW (14 atoms): 249 s on 32 vCPUs (AMD EPYC).", "single points of a molecule in VASP, in r²SCAN+rVV10 (14 atoms): 200 s on 32 vCPUs (AMD EPYC).", "rev-vdW-DF2 relaxation of a molecule in VASP, with the learned potential PET-MAD-S choosing the steps (2 atoms): 160 s on 8 vCPUs (AMD EPYC).", "single points of a molecule in VASP, in rev-vdW-DF2, optB88-vdW, BEEF-vdW (2 atoms): 206 s on 8 vCPUs (AMD EPYC).", "single points of a molecule in VASP, in r²SCAN+rVV10 (2 atoms): 183 s on 8 vCPUs (AMD EPYC).", "search over packings with the learned potential PET-MAD-S and D3, 5 runs (50 to 58 atoms): 235 to 612 s each on 32 vCPUs (AMD EPYC, Intel Xeon).", "rev-vdW-DF2 relaxation in VASP, with the learned potential PET-MAD-S choosing the steps, 15 runs (16 to 50 atoms): 874 to 3,981 s each on 16 vCPUs (AMD EPYC).", "single points in VASP, in rev-vdW-DF2, optB88-vdW, BEEF-vdW, 9 runs (16 to 50 atoms): 1,374 to 4,549 s each on 16 vCPUs (AMD EPYC, Intel Xeon).", "single points in VASP, in r²SCAN+rVV10, 6 runs (16 to 54 atoms): 3,159 to 7,009 s each on 32 vCPUs (AMD EPYC).", "single points in VASP, in rev-vdW-DF2, with spin, 2 runs (29 to 50 atoms): 757 to 1,509 s each on 16 vCPUs (AMD EPYC).", "rev-vdW-DF2 relaxation in VASP, with the learned potential PET-MAD-S choosing the steps, 4 runs (54 to 58 atoms): 963 to 2,385 s each on 32 vCPUs (AMD EPYC).", "single points in VASP, in rev-vdW-DF2, optB88-vdW, BEEF-vdW, 3 runs (54 atoms): 1,727 to 4,202 s each on 32 vCPUs (AMD EPYC, Intel Xeon).", "single points in VASP, in rev-vdW-DF2, with spin (54 atoms): 1,025 s on 32 vCPUs (AMD EPYC).", "search over packings with the learned potential PET-MAD-S and D3, 2 runs (29 atoms): 109 to 127 s each on 16 vCPUs (AMD EPYC, Intel Xeon)."]}